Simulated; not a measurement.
{"formula": "Mo2Mn3Si", "space_group": "P6_3/mmc", "property": "a calculation that gave no result", "of": {"calculation": "magnetocrystalline anisotropy", "settings": {"functional": "r2SCAN", "self-consistent": false}}, "method": {"name": "magnetocrystalline anisotropy, for the crystal as relaxed in r²SCAN", "program": "dft"}, "notes": ["The remaining notes are on the crystal's structure and ground state.", "r²SCAN can give a metal moments that are too large, or that the real one lacks, and can choose the wrong order."], "caution": "The crystal's structure or ground state is in some doubt; see the notes after the results.", "structure": {"cell": {"a": 4.789, "c": 7.828}, "sites": [["Mo", "4f", "1/3", "2/3", 0.0682], ["Mn", "6h", 0.8281, 0.6562, 0.25], ["Si", "2a", 0, 0, 0]], "relaxed_in": "r²SCAN", "starting_structure": "a guess, made by putting other elements into another crystal's structure, and relaxing or resizing it with learned potentials"}, "ground_state": {"method": "r²SCAN", "program": "dft", "energy_above_hull_meV_per_atom": 54, "magnetic_order": "antiferromagnetic"}, "notes_on_the_results": {"notes": ["The anisotropy is not settled, since the spins' response to spin–orbit coupling comes out unstable. An unstable response may be the method's fault, or the calculated collinear order may be no minimum.", "The remaining notes are on the crystal's structure and ground state.", "In its magnetic order, a distortion shifts atoms by up to 0.04 Å, which is averaged out in the structure that is given."]}, "run_times": {"this_calculation": ["r²SCAN single point with force-theorem magnetic anisotropy, stopped by an error, 3 runs (24 atoms, 128 k-points, spin-polarised): 2.1 to 5.2 min each on 16 vCPUs (Intel Xeon), summing to 11 min."]}}